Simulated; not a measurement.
{"material": "R-3 ZnPtF₆(01-12) on R-3m RbLuSe₂(10-14)", "family": "junctions of semiconductors and insulators", "design": {"substrate": "RbLuSe2", "film": "ZnPtF6", "fit": 1}, "method": "One abrupt interface between two stoichiometric slabs in vacuum, at 0 K, with the film strained to the substrate. Indices are on the axes of each space group's standard setting. Each crystal was relaxed beforehand in r²SCAN+rVV10 in VASP. The learned potential PET-MAD ranked its faces and endings, and with D3 chose the arrangement, and but for magnetic metals and some other magnets set the film's thinning and inner displacements and each slab's far face, which DFT holds as they are. r²SCAN+rVV10 in our DFT code (PAW, 480 eV, dipole correction) relaxed up to 6 Å on each side of the interface, and the same atoms of each slab alone, for up to three pairs of endings. The values are those of the pair with the highest work of separation less the cost of its two cuts, which is the potential's less what the bare slabs gain in DFT. Band edges are those of the unstrained bulk crystals in HSE06, plus any spin–orbit shift from r²SCAN in VASP, lined up by the atoms' potentials in each slab's middle, and followed to the interface along any field there.", "check_against_measurements": {"summary": "The valence offsets were compared with published measurements on 103 pairs, whatever face was measured, and the conduction offsets on 40, many of them derived from measured gaps. They were 0.91 and 0.93 eV off (root mean square). Half of the valence offsets were within 0.38 eV, but 19 missed by over 1 eV, and the worst by 3.9 eV. Sorted afterwards, those with a face that is said to be made neutral by a partly filled plane, or with a warning of a field, did no better than predicting no change, and those with a gap of over 6 eV were about 1.2 eV off. The work and the dipole are unchecked. About a fifth of the library was added after this comparison: most of its magnets, ordered alloys and semimetals, every crystal of over 24 atoms, and those with Pr, Nd or a noble gas.", "properties": {"valence offset": {"bar": "missed, with a mean error in a change of 0.92 eV, against a bar of 0.35 and 1.76 for predicting no change", "least_change_taken_as_resolved": "0.95 eV"}, "conduction offset": {"bar": "missed, with a mean error in a change of 0.70 eV, against a bar of 0.35 and 1.42 for predicting no change", "least_change_taken_as_resolved": "0.95 eV"}}}, "known_limit": "Where our DFT code holds a lanthanide's 4f shell in the core, it uses pslibrary's PAW files with an added f projector. That projector was set by agreement with VASP, so a repeat in VASP isn't wholly independent. Our DFT code often warns that a k-mesh, which is shifted off Γ, lacks the crystal's symmetry. For 107 bulk crystals with that warning, the HSE06 gaps were within 0.1 eV of VASP's. Its effect on the slabs is untested.", "warnings": ["The 4f electrons of Lu are held in the core, as for a trivalent atom, by pslibrary's PAW files with an added f projector that was set by agreement with VASP.", "Nothing tests how far the two crystals would react in time, or whether this interface could be grown. Other faces, endings or oxygen contents can give very different values."], "caution": "Some of these results are doubtful; see the notes after them.", "substrate": {"formula": "RbLuSe2", "space_group": "R-3m", "lattice_lengths_A": [4.111, 4.111, 23.668], "face": "(10-14)", "cells_in_the_ending": 1, "outer_planes_before_relaxing": "RbLuSe, Se at 0.5 Å", "on_the_relaxed_bare_face": "each element's outermost atom lies at a depth of 0.0 Å for Rb, 0.0 Å for Se and 0.6 Å for Lu", "hse06_gap_eV": 2.65, "r2scan_rvv10_gap_without_spin_orbit_coupling_eV": 2.34, "spin_orbit_coupling_included": true, "bare_ionisation_energy_eV": 4.75, "bare_electron_affinity_eV": 2.1}, "film": {"formula": "ZnPtF6", "space_group": "R-3", "lattice_lengths_A": [4.885, 4.885, 13.763], "face": "(01-12)", "cells_in_the_ending": 1, "outer_planes_before_relaxing": "F, F₂ at 1.2 Å, ZnPt at 1.8 Å, F₂ at 2.4 Å (the cut goes through a plane of F₂, and leaves it partly filled, with F)", "on_the_relaxed_bare_face": "each element's outermost atom lies at a depth of 0.0 Å for F, 1.8 Å for Pt and 1.9 Å for Zn", "note": "The lattice lengths are the unstrained crystal's, and the bare levels the strained film's.", "hse06_gap_eV": 4.27, "r2scan_rvv10_gap_without_spin_orbit_coupling_eV": 2.73, "spin_orbit_coupling_included": true, "bare_ionisation_energy_eV": 9.97, "bare_electron_affinity_eV": 5.7}, "fit": "4 cells of ZnPtF₆(01-12) on 3 of RbLuSe₂(10-14), with [2-1-10] along [3-2-1-1], in 113.6 Å² and 232 atoms; the film is strained by +4.6% and +3.2% in the plane and −0.6% along its normal", "values": {"valence_offset_eV": -3.12, "conduction_offset_eV": -1.5, "work_of_separation_J_per_m2": 0.55, "shortest_distance_across_A": 2.13, "interface_dipole_eV": 2.1, "alignment": "staggered (type II), with the lower conduction edge in ZnPtF₆ and the higher valence edge in RbLuSe₂"}, "standard_errors": {}, "definitions": {"valence_offset_eV": "The film's valence edge less the substrate's.", "conduction_offset_eV": "The film's conduction edge less the substrate's.", "work_of_separation_J_per_m2": "The energy to part the interface into two relaxed slabs, with the film still strained.", "shortest_distance_across_A": "The shortest distance between an atom of the substrate and one of the film.", "interface_dipole_eV": "How far joining raises the film's levels against the substrate's, from where a common vacuum level puts them."}, "search": ["the learned potential PET-MAD, with D3's dispersion, relaxed 32 placings, and has a work of separation of 0.89 J/m² for this one", "RbLuSe₂ ends, before relaxing and in one cell of its face, in RbLuSe, Se at 0.5 Å", "ZnPtF₆ ends, before relaxing and in one cell of its face, in F, F₂ at 1.2 Å, ZnPt at 1.8 Å, F₂ at 2.4 Å (the cut goes through a plane of F₂, and leaves it partly filled, with F)"], "other_endings": [], "bonding": "shortest distance across 2.13 Å (F–Lu, the film's atom first); contacts within 1.17 times their covalent radii and 0.7 Å of both atoms' shortest: F–Lu 1.8 per nm² at 2.13–2.16 Å, Zn–Se 0.9 per nm² at 2.46 Å, F–Rb 6.2 per nm² at 2.66–3.05 Å", "structure": {"cell_A": [[4.111, 9.207, 0.0], [-12.333, 0.0, 0.0], [0.0, 0.0, 50.4]], "symbols": "Se Rb Lu Se Se Rb Lu Se Se Rb Lu Se Se Rb Lu Se Se Rb Lu Se Se Rb Lu Se Se Rb Lu Se Se Rb Lu Se Se Rb Lu Se Se Rb Lu Se Se Rb Lu Se Se Rb Lu Se Se Rb Lu Se Se Rb Lu Se Se Rb Lu Se Se Rb Lu Se Se Rb Lu Se Se Rb Lu Se F F F Zn Pt F F F F F F Zn Pt F F F F F F Zn Pt F F F F F F Zn Pt F F F F F F Zn Pt F F F F F F Zn Pt F F F F F F Zn Pt F F F F F F Zn Pt F F F F F F Zn Pt F F F F F F Zn Pt F F F F F F Zn Pt F F F F F F Zn Pt F F F F F F Zn Pt F F F F F F Zn Pt F F F F F F Zn Pt F F F F F F Zn Pt F F F F F F Zn Pt F F F F F F Zn Pt F F F F F F Zn Pt F F F F F F Zn Pt F F F", "substrate_atoms": 72, "positions_from_the_learned_potential_A": [[-4.11, 2.72, 7.22], [-2.05, 9.16, 7.21], [-6.17, 4.48, 7.74], [-4.11, 6.46, 7.7], [-6.17, 4.55, 10.43], [-4.11, 1.83, 10.49], [-4.11, 6.52, 10.52], [-6.17, 8.41, 10.74], [-4.11, 6.39, 13.36], [-6.17, 3.7, 13.6], [-6.17, 8.3, 13.6], [-4.11, 1.02, 13.83], [-6.17, 8.22, 16.42], [-4.11, 5.54, 16.65], [-4.11, 0.93, 16.65], [-6.17, 2.85, 16.88], [-4.08, 0.78, 19.41], [-6.2, 7.39, 19.9], [-6.19, 2.67, 19.72], [-4.12, 4.64, 19.74], [-6.02, 2.5, 22.41], [-8.22, 0.1, 23.44], [-8.21, 4.34, 22.81], [-6.21, 6.21, 22.93], [0.0, 2.72, 7.22], [2.06, 9.16, 7.21], [-2.06, 4.48, 7.74], [0.0, 6.46, 7.7], [-2.05, 4.55, 10.43], [0.0, 1.83, 10.49], [-0.0, 6.52, 10.52], [-2.06, 8.41, 10.74], [-0.0, 6.39, 13.36], [-2.06, 3.7, 13.6], [-2.06, 8.3, 13.6], [-0.0, 1.02, 13.83], [-2.06, 8.22, 16.42], [-0.0, 5.54, 16.65], [-0.0, 0.93, 16.65], [-2.06, 2.85, 16.88], [-0.01, 0.78, 19.41], [-2.04, 7.39, 19.75], [-2.02, 2.7, 19.73], [0.01, 4.68, 19.87], [-2.07, 2.64, 22.46], [0.01, 9.05, 23.46], [-4.1, 4.6, 22.42], [-2.18, 6.49, 22.84], [-8.22, 2.72, 7.22], [-6.16, 9.16, 7.21], [-10.28, 4.48, 7.74], [-8.22, 6.46, 7.7], [-10.28, 4.55, 10.43], [-8.22, 1.83, 10.49], [-8.22, 6.52, 10.52], [2.05, 8.41, 10.74], [-8.22, 6.39, 13.36], [-10.28, 3.7, 13.6], [2.06, 8.3, 13.6], [-8.22, 1.02, 13.83], [2.06, 8.22, 16.42], [-8.22, 5.54, 16.65], [-8.22, 0.93, 16.65], [-10.28, 2.85, 16.88], [-8.24, 0.78, 19.42], [2.1, 7.37, 20.04], [-10.3, 2.72, 19.78], [-8.23, 4.59, 19.92], [-10.42, 2.53, 22.5], [-8.26, 8.96, 24.14], [-0.07, 4.63, 22.74], [2.16, 6.25, 23.18], [-10.1, 3.24, 43.19], [-5.01, 3.35, 41.92], [-7.81, 4.04, 41.91], [-6.11, 4.88, 41.26], [-9.7, 3.8, 41.44], [-6.47, 1.28, 40.98], [-9.25, 1.94, 40.98], [-9.26, 4.38, 39.57], [-6.3, 4.1, 39.48], [-8.12, 1.99, 38.27], [-11.06, 2.54, 38.24], [-9.34, 3.62, 37.76], [-5.75, 4.73, 37.72], [-7.63, 4.68, 37.21], [-5.47, 2.86, 37.19], [-7.27, 0.72, 35.95], [-9.42, 2.8, 35.94], [-9.18, 5.25, 34.69], [-7.0, 3.44, 34.66], [-5.29, 4.54, 34.15], [-8.89, 3.38, 34.15], [-10.77, 3.32, 33.63], [-8.61, 1.51, 33.61], [-8.36, 3.97, 32.36], [-5.37, 3.75, 32.36], [-7.18, 1.6, 31.11], [-10.15, 2.08, 31.08], [-8.44, 3.14, 30.57], [-4.84, 4.32, 30.59], [-6.74, 4.17, 30.03], [-9.63, 4.75, 30.0], [-6.35, 0.35, 28.79], [-8.43, 2.32, 28.59], [-8.59, 4.65, 27.13], [-6.19, 3.03, 27.06], [-4.49, 4.02, 27.15], [-8.13, 2.78, 26.72], [-10.04, 2.47, 26.32], [-7.61, 0.9, 26.26], [-7.93, 3.35, 24.81], [-2.91, 5.54, 43.19], [2.19, 5.65, 41.92], [-0.62, 6.34, 41.91], [1.08, 7.18, 41.26], [-2.51, 6.1, 41.44], [0.73, 3.59, 40.98], [-2.05, 4.24, 40.98], [-2.07, 6.68, 39.57], [0.9, 6.4, 39.48], [-0.93, 4.29, 38.27], [-3.86, 4.85, 38.24], [-2.15, 5.92, 37.76], [1.44, 7.04, 37.72], [-0.44, 6.98, 37.21], [1.72, 5.17, 37.19], [-0.08, 3.02, 35.95], [-2.22, 5.1, 35.94], [-1.99, 7.55, 34.69], [0.19, 5.74, 34.66], [1.9, 6.84, 34.15], [-1.7, 5.69, 34.15], [-3.58, 5.62, 33.63], [-1.42, 3.81, 33.61], [-1.16, 6.27, 32.36], [1.83, 6.05, 32.36], [0.01, 3.9, 31.11], [-2.95, 4.38, 31.08], [-1.26, 5.45, 30.58], [2.35, 6.62, 30.58], [0.46, 6.47, 30.03], [-2.43, 7.08, 29.97], [0.88, 2.74, 28.86], [-1.46, 4.8, 28.64], [-1.31, 6.92, 26.89], [0.98, 5.23, 27.26], [2.66, 6.3, 27.08], [-0.92, 4.97, 26.77], [-2.82, 4.72, 26.25], [-0.55, 3.05, 26.55], [-0.3, 5.0, 24.9], [-8.05, 7.84, 43.19], [-2.95, 7.95, 41.92], [-5.75, 8.64, 41.91], [-8.17, 0.28, 41.26], [-7.65, 8.4, 41.44], [-4.41, 5.89, 40.98], [-7.19, 6.54, 40.98], [-7.21, 8.99, 39.57], [-4.24, 8.71, 39.48], [-6.07, 6.59, 38.27], [-9.0, 7.15, 38.24], [-7.28, 8.22, 37.76], [-7.8, 0.13, 37.72], [-9.69, 0.07, 37.21], [-3.42, 7.47, 37.19], [-5.22, 5.32, 35.95], [-7.36, 7.41, 35.94], [-11.24, 0.65, 34.69], [-4.95, 8.04, 34.66], [-3.24, 9.14, 34.15], [-6.83, 7.99, 34.15], [-8.72, 7.93, 33.63], [-6.56, 6.11, 33.61], [-6.3, 8.57, 32.36], [-3.31, 8.35, 32.36], [-5.13, 6.2, 31.11], [-8.09, 6.68, 31.08], [-6.39, 7.74, 30.59], [-2.79, 8.93, 30.58], [-4.68, 8.8, 30.04], [-11.69, 0.18, 30.01], [-4.29, 4.94, 28.81], [-6.44, 6.79, 28.77], [-10.56, 0.07, 27.49], [-4.09, 7.62, 27.37], [-2.38, 8.58, 27.16], [-6.02, 7.43, 26.96], [-7.93, 7.21, 26.44], [-5.56, 5.59, 26.39], [-5.7, 8.2, 25.21], [-4.96, 0.94, 43.19], [0.13, 1.05, 41.92], [-2.67, 1.74, 41.91], [-0.98, 2.58, 41.26], [-4.56, 1.49, 41.44], [2.78, 8.19, 40.98], [0.0, 8.85, 40.98], [-4.12, 2.08, 39.57], [-1.16, 1.8, 39.48], [1.13, 8.89, 38.27], [-5.92, 0.24, 38.24], [-4.2, 1.31, 37.76], [-0.61, 2.43, 37.72], [-2.49, 2.38, 37.21], [-0.33, 0.56, 37.19], [1.98, 7.62, 35.95], [-4.28, 0.5, 35.94], [-4.04, 2.95, 34.69], [-1.87, 1.13, 34.66], [-0.15, 2.23, 34.15], [-3.75, 1.08, 34.15], [-5.63, 1.02, 33.63], [0.64, 8.41, 33.61], [-3.22, 1.66, 32.36], [-0.23, 1.45, 32.36], [2.07, 8.5, 31.11], [-0.9, 8.99, 31.08], [-3.31, 0.84, 30.59], [0.3, 2.03, 30.6], [-1.59, 1.9, 30.04], [-4.51, 2.46, 30.01], [2.87, 7.2, 28.78], [0.65, 9.18, 28.74], [-3.38, 2.35, 27.38], [-1.01, 0.61, 27.41], [0.69, 1.68, 27.3], [-2.92, 0.5, 26.93], [-4.82, 0.27, 26.35], [1.62, 7.85, 26.35], [-2.38, 1.03, 25.15]], "relaxed_positions_A": [[-4.11, 2.72, 7.22], [-2.05, 9.16, 7.21], [-6.17, 4.48, 7.74], [-4.11, 6.46, 7.7], [-6.17, 4.55, 10.43], [-4.11, 1.83, 10.49], [-4.11, 6.52, 10.52], [-6.17, 8.41, 10.74], [-4.11, 6.39, 13.36], [-6.17, 3.7, 13.6], [-6.17, 8.3, 13.6], [-4.11, 1.02, 13.83], [-6.17, 8.22, 16.42], [-4.11, 5.54, 16.65], [-4.11, 0.93, 16.65], [-6.17, 2.85, 16.88], [-4.06, 0.82, 19.46], [-6.16, 7.4, 19.78], [-6.14, 2.69, 19.68], [-4.09, 4.65, 19.76], [-5.96, 2.56, 22.44], [-8.21, 0.07, 23.22], [-8.1, 4.3, 22.8], [-6.16, 6.24, 22.9], [0.0, 2.72, 7.22], [2.06, 9.16, 7.21], [-2.06, 4.48, 7.74], [0.0, 6.46, 7.7], [-2.05, 4.55, 10.43], [0.0, 1.83, 10.49], [-0.0, 6.52, 10.52], [-2.06, 8.41, 10.74], [0.0, 6.39, 13.36], [-2.06, 3.7, 13.6], [-2.06, 8.3, 13.6], [0.0, 1.02, 13.83], [-2.06, 8.22, 16.42], [0.0, 5.54, 16.65], [0.0, 0.93, 16.65], [-2.06, 2.85, 16.88], [0.02, 0.83, 19.47], [-2.03, 7.41, 19.67], [-2.0, 2.72, 19.68], [0.06, 4.71, 19.92], [-2.03, 2.68, 22.47], [0.05, 9.12, 23.33], [-4.03, 4.62, 22.43], [-2.11, 6.52, 22.8], [-8.22, 2.72, 7.22], [-6.16, 9.16, 7.21], [-10.28, 4.48, 7.74], [-8.22, 6.46, 7.7], [-10.28, 4.55, 10.43], [-8.22, 1.83, 10.49], [-8.22, 6.52, 10.52], [2.05, 8.41, 10.74], [-8.22, 6.39, 13.36], [-10.28, 3.7, 13.6], [2.06, 8.3, 13.6], [-8.22, 1.02, 13.83], [2.06, 8.22, 16.42], [-8.22, 5.54, 16.65], [-8.22, 0.93, 16.65], [-10.28, 2.85, 16.88], [-8.22, 0.83, 19.47], [2.14, 7.41, 20.06], [-10.27, 2.73, 19.73], [-8.2, 4.62, 20.0], [-10.37, 2.62, 22.51], [-8.17, 9.13, 23.88], [-0.07, 4.59, 22.71], [2.28, 6.17, 23.66], [-10.16, 3.17, 43.0], [-5.06, 3.28, 41.73], [-7.87, 3.97, 41.72], [-6.17, 4.81, 41.07], [-9.76, 3.73, 41.25], [-6.52, 1.22, 40.78], [-9.3, 1.87, 40.79], [-9.32, 4.31, 39.38], [-6.35, 4.04, 39.29], [-8.18, 1.92, 38.08], [-11.11, 2.48, 38.05], [-9.39, 3.55, 37.57], [-5.8, 4.67, 37.53], [-7.69, 4.61, 37.02], [-5.53, 2.8, 37.0], [-7.33, 0.65, 35.76], [-9.47, 2.73, 35.75], [-9.24, 5.18, 34.5], [-7.06, 3.37, 34.47], [-5.35, 4.47, 33.96], [-8.95, 3.32, 33.96], [-10.83, 3.25, 33.44], [-8.67, 1.44, 33.42], [-8.41, 3.9, 32.17], [-5.42, 3.68, 32.17], [-7.24, 1.53, 30.92], [-10.2, 2.01, 30.88], [-8.5, 3.1, 30.34], [-4.89, 4.26, 30.4], [-6.77, 4.13, 29.88], [-9.71, 4.69, 29.85], [-6.41, 0.28, 28.63], [-8.53, 2.3, 28.47], [-8.75, 4.7, 27.01], [-6.21, 3.08, 26.99], [-4.54, 4.05, 26.91], [-8.2, 2.82, 26.61], [-10.16, 2.47, 26.14], [-7.6, 0.91, 26.09], [-7.9, 3.4, 24.76], [-2.96, 5.47, 43.0], [2.13, 5.58, 41.73], [-0.67, 6.27, 41.72], [1.02, 7.12, 41.07], [-2.56, 6.03, 41.25], [0.67, 3.52, 40.78], [-2.11, 4.17, 40.79], [-2.12, 6.62, 39.38], [0.84, 6.34, 39.29], [-0.98, 4.22, 38.08], [-3.92, 4.78, 38.05], [-2.2, 5.85, 37.57], [1.39, 6.97, 37.53], [-0.49, 6.91, 37.02], [1.67, 5.1, 37.0], [-0.13, 2.95, 35.76], [-2.28, 5.04, 35.75], [-2.04, 7.49, 34.5], [0.13, 5.67, 34.47], [1.85, 6.77, 33.96], [-1.75, 5.62, 33.96], [-3.63, 5.56, 33.44], [-1.48, 3.74, 33.42], [-1.22, 6.2, 32.17], [1.77, 5.98, 32.17], [-0.05, 3.83, 30.92], [-3.01, 4.31, 30.88], [-1.29, 5.4, 30.37], [2.3, 6.55, 30.36], [0.41, 6.42, 29.85], [-2.51, 7.03, 29.84], [0.82, 2.67, 28.7], [-1.57, 4.82, 28.48], [-1.41, 6.96, 26.72], [0.87, 5.29, 27.1], [2.52, 6.14, 26.11], [-1.01, 4.99, 26.62], [-2.91, 4.72, 26.04], [-0.65, 3.05, 26.42], [-0.36, 4.98, 24.79], [-8.1, 7.77, 43.0], [-3.01, 7.88, 41.73], [-5.81, 8.57, 41.72], [-8.22, 0.21, 41.07], [-7.7, 8.33, 41.25], [-4.47, 5.82, 40.78], [-7.25, 6.48, 40.79], [-7.26, 8.92, 39.38], [-4.3, 8.64, 39.29], [-6.12, 6.52, 38.08], [-9.06, 7.08, 38.05], [-7.34, 8.15, 37.57], [-7.86, 0.06, 37.53], [-9.74, 0.01, 37.02], [-3.47, 7.4, 37.0], [-5.27, 5.25, 35.76], [-7.42, 7.34, 35.75], [-11.29, 0.58, 34.5], [-5.0, 7.97, 34.47], [-3.29, 9.07, 33.96], [-6.89, 7.92, 33.96], [-8.77, 7.86, 33.44], [-6.61, 6.04, 33.42], [-6.36, 8.5, 32.17], [-3.37, 8.28, 32.17], [-5.18, 6.13, 30.92], [-8.15, 6.62, 30.88], [-6.46, 7.67, 30.37], [-2.84, 8.87, 30.4], [-4.73, 8.75, 29.9], [-11.76, 0.12, 29.88], [-4.35, 4.9, 28.65], [-6.49, 6.79, 28.59], [-10.61, 0.1, 27.4], [-4.15, 7.66, 27.28], [-2.44, 8.63, 26.9], [-6.06, 7.48, 26.81], [-7.94, 7.3, 26.24], [-5.61, 5.66, 26.23], [-5.7, 8.3, 25.11], [-5.02, 0.87, 43.0], [0.08, 0.98, 41.73], [-2.73, 1.67, 41.72], [-1.03, 2.51, 41.07], [-4.62, 1.43, 41.25], [2.73, 8.12, 40.78], [-0.05, 8.78, 40.79], [-4.18, 2.01, 39.38], [-1.21, 1.73, 39.29], [1.07, 8.83, 38.08], [-5.97, 0.17, 38.05], [-4.26, 1.25, 37.57], [-0.67, 2.36, 37.53], [-2.55, 2.31, 37.02], [-0.39, 0.49, 37.0], [1.92, 7.55, 35.76], [-4.34, 0.43, 35.75], [-4.1, 2.88, 34.5], [-1.92, 1.07, 34.47], [-0.21, 2.17, 33.96], [-3.81, 1.01, 33.96], [-5.69, 0.95, 33.44], [0.58, 8.35, 33.42], [-3.28, 1.6, 32.17], [-0.28, 1.38, 32.17], [2.01, 8.43, 30.92], [-0.95, 8.92, 30.88], [-3.34, 0.77, 30.39], [0.25, 1.97, 30.42], [-1.64, 1.87, 29.9], [-4.57, 2.41, 29.88], [2.77, 7.05, 28.56], [0.57, 9.18, 28.61], [-3.41, 2.41, 27.29], [-1.04, 0.64, 27.34], [0.63, 1.69, 27.06], [-2.95, 0.54, 26.82], [-4.84, 0.33, 26.2], [1.53, 7.92, 26.23], [-2.36, 1.07, 25.06]], "largest_force_eV_per_A": 0.054}, "notes_on_the_results": {"warnings": ["The slab of RbLuSe₂ carries a field, by which its levels are put 0.14 eV higher at the interface than in its middle. The values are less sure for that.", "In the slab of ZnPtF₆, the elements' potentials have shifted from the bulk's by amounts that differ by 0.26 eV, and their mean places its edges.", "ZnPtF₆'s bare levels, and so the dipole, are those of its partly filled plane, and may be far from a real surface's. So may the line-up, where the crystals hardly bond.", "The joined cell has next to no gap in r²SCAN, so the offsets depend on how the states there are filled."]}, "run_times": ["structure search with the learned potential PET-MAD and D3 (232 atoms): 690 s on 16 vCPUs (AMD EPYC).", "r²SCAN+rVV10 potentials and edges of a bulk crystal in our DFT code (4 atoms): 6 s on 16 vCPUs (AMD EPYC).", "HSE06 band edges of a bulk crystal in our DFT code (4 atoms): 39 s on 16 vCPUs (AMD EPYC).", "r²SCAN+rVV10 potentials and edges of a bulk crystal in our DFT code (8 atoms): 7 s on 16 vCPUs (AMD EPYC).", "HSE06 band edges of a bulk crystal in our DFT code (8 atoms): 16 s on 16 vCPUs (Intel Xeon).", "r²SCAN+rVV10 relaxation of a slab in our DFT code, 4 runs (72 to 232 atoms): 344 to 8,233 s each on 16 vCPUs (Intel Xeon).", "r²SCAN+rVV10 single point of a slab in our DFT code, 2 runs (72 to 232 atoms): 98 to 1,507 s each on 16 vCPUs (Intel Xeon).", "r²SCAN+rVV10 relaxation of a slab in our DFT code (160 atoms): 218 s on 16 vCPUs (Intel Xeon).", "r²SCAN+rVV10 single point of a slab in our DFT code (160 atoms): 123 s on 16 vCPUs (Intel Xeon)."]}